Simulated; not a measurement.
{"title": "Native point defects in PdAl", "crystal": {"formula": "PdAl", "structure": "B20", "space group": "P2_13 (198)", "r²SCAN conventional cell's edges in Å, and its angles": [4.866, 4.866, 4.866, 90.0, 90.0, 90.0]}, "method": "Plane-wave PAW DFT in our DFT code, in a periodic cell of 128 sites, at the perfect crystal's lattice at 0 K, with no spin–orbit coupling or zero-point energy. The learned potential PET-MAD proposed the starting structures, and gives none of the values. Structures and vibrations are r²SCAN's, without spin, with 0.25 eV of Gaussian smearing and k-points about 0.23 Å⁻¹ apart. Energies are single points on an interpolated mesh that is three times as fine, extrapolated from 0.15 eV of smearing to none, each with a search for lower electronic and magnetic states at 0.32 Å⁻¹. PBEsol and RPBE take those structures, scaled to their own volumes of the crystal. The smooth cutoff's middle is 390 eV in r²SCAN and 360 eV in the others. Each energy is corrected to zero pressure, by r²SCAN's stress and bulk modulus. The vibrations of 1 higher form were run separately, and aren't among its listed runs.", "lab_check": "This method missed its lab check. The main method differed from the measured values of 12 energies of vacancies' formation and migration by 12% on average; 5 elements' activation energies of self-diffusion by 3% on average; 5 elements' diffusion coefficients at high temperatures by a factor of 6.9 on average (all too low); 7 tracers' activation energies in compounds by 27% on average (5 too high); and 4 tracers' diffusion coefficients in compounds by a factor of 110 on average (all too low). Those are in Al, Co, Cu, Mo, MoSi2, Ni2Si, Ni3Al, NiAl, TiAl and W, and we found no firm value for Ru, Rh or Ir. Only the compounds' tracers were outside our limits. Compounds were taken as exactly stoichiometric, though a slight excess of one element can move their energies by more than these misses.", "our_tests": "In r²SCAN, in five or six crystals of high symmetry, cells of over twice the size moved 24 single defects' formation energies by 2% on average (0.13 eV at most), and 10 vacancies' barriers by 2% (0.08 eV). One of those cells' 9 searches for an interstitial missed its lowest form, by 0.2 eV. Denser k-points moved such energies by under 1% on average, and prefactors by up to threefold. A second search, on another potential, repeated 20 of 20 defects' barriers, and VASP's single points differed on 13 by under 1% on average (0.04 eV at most). A search can still miss a lower form or route. ", "about": "Defects are dilute and in equilibrium, which a real film may be far from at 400 °C or less. All methods take their entropies from r²SCAN's classical harmonic vibrations, with any under 1.0 THz raised to that, and with an even thermal expansion to first order. Electrons' and spins' entropies are left out. A compound's formation energies are effective ones: the slope of the Arrhenius plot of a defect's number at 300 °C, at a fixed composition, which is about zero for the defect that holds an excess. An excess of either element is held in solution, though a real crystal may shed it as another phase. Lengths are in Å, volumes in Å³, charges in e and moments in μB. Bader charges are rough, and are left out where the program found their basins unstable.", "search": "Each unlike site's vacancy or antisite was shaken, and an extra atom was tried in the holes and as dumbbells. DFT relaxed the lowest few of each. A compound's vacancy may fall lower by taking in an atom of the other element, which isn't sought here.", "supercell": [[9.731, 9.731, 0.0], [9.731, 0.0, 9.731], [9.731, -9.731, 0.0]], "perfect crystal, in r²SCAN": {"Al": {"mean Bader charge": 1.9, "mean Bader volume": 6.3}, "Pd": {"mean Bader charge": -1.9, "mean Bader volume": 22.5}}, "sets of far-apart defects that keep the composition, eV": {"the vacancies of one formula unit": {"r²SCAN": 3.44, "PBEsol": 3.61, "RPBE": 3.06}, "one antisite of each kind": {"r²SCAN": 3.14, "PBEsol": 3.18, "RPBE": 2.87}, "Pd's vacancy and interstitial": {"r²SCAN": 5.06, "PBEsol": 5.14, "RPBE": 4.58}, "Al's vacancy and interstitial": {"r²SCAN": 5.54, "PBEsol": 5.79, "RPBE": 4.99}}, "defects": [{"defect": "Al vacancy", "stoichiometric": {"effective formation energy, eV": {"r²SCAN": 1.79, "PBEsol": 1.95, "RPBE": 1.58}, "log10 of its share of the sites at 400 °C": {"r²SCAN": -12.8, "PBEsol": -14.0, "RPBE": -11.2}}, "0.2 at.% more Al": {"effective formation energy, eV": {"r²SCAN": 2.58, "PBEsol": 2.75, "RPBE": 2.3}, "log10 of its share of the sites at 400 °C": {"r²SCAN": -16.9, "PBEsol": -18.2, "RPBE": -14.8}}, "0.2 at.% more Pd": {"effective formation energy, eV": {"r²SCAN": 1.01, "PBEsol": 1.16, "RPBE": 0.86}, "log10 of its share of the sites at 400 °C": {"r²SCAN": -8.7, "PBEsol": -9.9, "RPBE": -7.7}}, "r²SCAN relaxation volume": -4.2, "in r²SCAN": {"parts": [{"part": "Al vacancy", "neighbours": {"Pd": "1 at 2.54, 3 at 2.57, 3 at 2.64", "Al": "6 at 2.96"}, "neighbours in the perfect cell": {"Pd": "1 at 2.56, 3 at 2.58, 3 at 2.65", "Al": "6 at 3.01"}, "neighbours' mean Bader charges": {"Pd": -1.67, "Al": 1.87}}]}, "structure": {"elements, in order": "Al63Pd64", "positions": [[3.1936, 0.7884, 1.6887], [11.4199, -6.5375, 0.7886], [20.2505, 1.6887, 3.1935], [8.9692, -0.7561, 4.1079], [8.0547, -4.1098, 1.6734], [6.5441, -1.6729, 0.7584], [15.3531, 6.5483, 3.1882], [8.9643, 4.1112, 4.1096], [8.0512, 0.756, 1.6758], [6.5352, 3.1946, 0.7729], [5.6005, 1.7176, 3.201], [18.7082, -5.6259, 8.9785], [8.0549, 0.7541, 6.5369], [16.2468, -6.5213, 5.597], [25.0787, 1.6796, 8.0424], [18.7094, -0.7538, 4.1051], [8.0424, 5.6168, 1.6797], [16.2679, -1.676, 0.7541], [15.328, -3.2151, 3.2096], [13.8406, -0.7666, 4.1112], [12.932, -4.1306, 1.7178], [11.4068, -1.6798, 0.7561], [10.5041, -3.196, 3.1946], [13.836, -0.7525, 8.9771], [12.9407, -4.1341, 6.5157], [11.4107, -1.6886, 5.6168], [20.2161, 6.5369, 8.0548], [13.8401, 4.1092, 4.1092], [12.9193, 0.755, 1.6776], [11.4085, 3.1884, 0.7549], [10.4859, 1.6776, 3.1883], [13.8385, 4.1069, 8.9867], [12.9224, 0.7543, 6.5386], [11.4075, 3.1874, 5.6275], [10.4828, 1.674, 8.0557], [13.838, 8.9864, 4.1075], [12.9182, 5.6276, 1.6765], [11.4048, 8.0558, 0.7517], [10.4851, 6.5386, 3.1914], [23.5699, -0.7618, 8.9749], [12.9192, 5.6221, 6.5483], [21.1353, -1.6763, 5.6211], [20.2203, -3.1869, 8.0581], [18.7017, -0.7602, 8.9707], [17.776, -4.1183, 6.5309], [16.2618, -1.6858, 5.6126], [15.3436, -3.2, 8.0451], [18.7178, 4.1075, 4.1068], [17.7867, 0.7519, 1.6739], [16.2696, 3.1915, 0.7542], [15.3585, 1.6766, 3.1872], [18.7058, 4.108, 8.9691], [17.789, 0.7585, 6.544], [16.2793, 3.1884, 5.622], [15.3521, 1.6736, 8.0547], [18.7026, 8.9716, 8.9715], [17.7873, 5.6181, 6.542], [16.2731, 8.0562, 5.6181], [15.3491, 6.5421, 8.0563], [23.5731, 4.1097, 8.9643], [22.6566, 0.7728, 6.5352], [21.1798, 3.2006, 5.6006], [20.218, 1.6758, 8.0512], [10.4499, -9.012, 0.7189], [11.4438, -5.5849, 3.1824], [12.9132, -8.0192, 4.1464], [13.8775, -6.549, 1.7123], [5.5821, -4.1433, 0.72], [6.5738, -0.7063, 3.1516], [8.0184, -3.1551, 4.1451], [9.0142, -1.7184, 1.717], [5.5815, 0.7235, 0.7218], [16.3105, -5.5656, 3.1668], [8.0131, 1.7198, 4.1409], [9.0169, 3.1502, 1.7089], [15.3186, -9.0042, 5.5832], [16.3106, -5.5884, 8.0143], [17.7423, -8.0184, 9.0065], [18.7397, -6.583, 6.5784], [15.3142, -4.1434, 0.727], [16.3093, -0.7221, 3.1479], [17.7451, -3.1513, 4.1425], [18.7375, -1.7195, 1.7125], [10.453, -4.1497, 0.7236], [11.44, -0.7141, 3.1502], [12.8978, -3.1514, 4.1654], [13.872, -1.718, 1.7198], [10.4581, -4.1481, 5.5875], [11.4435, -0.7244, 8.0113], [12.8789, -3.1526, 9.0087], [13.8735, -1.7166, 6.5796], [10.4472, 0.7162, 0.7161], [11.4439, 4.1454, 3.1534], [12.8843, 1.7131, 4.1453], [13.8763, 3.1535, 1.713], [10.4537, 0.7149, 5.5819], [21.178, -5.5874, 8.0278], [12.8753, 1.7107, 9.0038], [13.879, 3.1528, 6.5797], [10.4458, 5.5821, 0.7227], [21.1725, -0.7272, 3.1442], [12.8835, 6.5797, 4.148], [4.1436, -1.7032, 1.7159], [20.1819, -4.1487, 5.5877], [21.1789, -0.7169, 8.0127], [22.6135, -3.1573, 9.0248], [23.607, -1.7128, 6.576], [15.3078, -4.1543, 5.5768], [16.3053, -0.727, 8.0062], [17.7372, -3.1566, 9.0039], [18.7347, -1.7247, 6.5744], [15.313, 0.7228, 0.7149], [16.3107, 4.1481, 3.1526], [17.7588, 1.7161, 4.1435], [9.004, -6.5867, 1.7107], [15.3186, 0.7202, 5.5821], [16.3069, 4.1452, 8.0181], [17.7436, 1.717, 9.014], [18.7558, 3.1516, 6.5737], [15.3146, 5.5838, 5.5836], [26.0368, -0.7175, 8.0117], [17.7427, 6.5749, 9.0134], [9.0136, -1.7193, 6.5747], [20.1854, 0.7219, 5.5814], [21.1818, 4.1409, 8.013], [22.6121, 1.709, 9.0169], [13.8964, -6.5644, 6.5795]]}}, {"defect": "Pd vacancy", "stoichiometric": {"effective formation energy, eV": {"r²SCAN": 1.64, "PBEsol": 1.66, "RPBE": 1.48}, "log10 of its share of the sites at 400 °C": {"r²SCAN": -11.7, "PBEsol": -11.8, "RPBE": -10.5}}, "0.2 at.% more Al": {"effective formation energy, eV": {"r²SCAN": 0.86, "PBEsol": 0.86, "RPBE": 0.77}, "log10 of its share of the sites at 400 °C": {"r²SCAN": -7.6, "PBEsol": -7.6, "RPBE": -6.9}}, "0.2 at.% more Pd": {"effective formation energy, eV": {"r²SCAN": 2.43, "PBEsol": 2.45, "RPBE": 2.2}, "log10 of its share of the sites at 400 °C": {"r²SCAN": -15.8, "PBEsol": -16.0, "RPBE": -14.1}}, "r²SCAN relaxation volume": -3.9, "in r²SCAN": {"parts": [{"part": "Pd vacancy", "neighbours": {"Al": "1 at 2.45, 3 at 2.51, 3 at 2.65", "Pd": "3 at 2.96, 3 at 2.98"}, "neighbours in the perfect cell": {"Al": "1 at 2.56, 3 at 2.58, 3 at 2.65", "Pd": "6 at 3.00"}, "neighbours' mean Bader charges": {"Al": 1.81, "Pd": -2.16}}]}, "structure": {"elements, in order": "Al64Pd63", "positions": [[13.8369, -5.6249, 4.106], [3.1944, 0.7574, 1.6643], [11.3955, -6.5368, 0.7575], [20.2195, 1.6642, 3.1939], [8.9719, -0.7591, 4.1151], [8.0489, -4.1062, 1.6735], [6.5324, -1.6761, 0.7524], [15.3421, 6.5462, 3.1906], [8.9734, 4.1063, 4.1101], [8.0566, 0.7549, 1.6773], [6.543, 3.1912, 0.7532], [5.6233, 1.6748, 3.1895], [18.7076, -5.6368, 8.9851], [8.0617, 0.7548, 6.5509], [16.2741, -6.5442, 5.6274], [25.0812, 1.6778, 8.0569], [18.7161, -0.7545, 4.0941], [8.057, 5.6194, 1.6778], [16.2817, -1.6693, 0.7548], [15.3583, -3.1878, 3.1868], [13.8409, -0.7576, 4.1063], [12.9204, -4.1076, 1.6748], [11.4082, -1.6743, 0.7549], [10.4841, -3.1881, 3.1911], [13.8251, -0.7459, 8.9765], [12.9176, -4.1037, 6.5431], [11.4086, -1.674, 5.6194], [20.2167, 6.5508, 8.0617], [13.8391, 4.108, 4.1081], [12.921, 0.7564, 1.6755], [11.4064, 3.1901, 0.7563], [10.4873, 1.6755, 3.1902], [13.8423, 4.1059, 8.9694], [12.9186, 0.7579, 6.5515], [11.4063, 3.1795, 5.6257], [10.4653, 1.6348, 8.1131], [13.8368, 8.9694, 4.1112], [12.9104, 5.6255, 1.6754], [11.3657, 8.1128, 0.7342], [10.489, 6.5514, 3.1876], [23.5769, -0.759, 8.9718], [12.9217, 5.6112, 6.5464], [21.1355, -1.6821, 5.6248], [20.2143, -3.1985, 8.0548], [18.7034, -0.7586, 8.9724], [17.7866, -4.1143, 6.544], [16.2749, -1.6754, 5.6168], [15.3476, -3.187, 8.0557], [18.7004, 4.1111, 4.1056], [17.8437, 0.7341, 1.6346], [16.2823, 3.1876, 0.7579], [15.3565, 1.6752, 3.1795], [18.7028, 4.115, 8.9719], [17.7858, 0.7524, 6.5322], [16.2773, 3.1906, 5.6111], [15.356, 1.6735, 8.0488], [18.764, 9.033, 9.0331], [17.7865, 5.6315, 6.5486], [16.2795, 8.0555, 5.6315], [15.3625, 6.5486, 8.0555], [23.5681, 4.11, 8.9734], [22.653, 0.7532, 6.5428], [21.1366, 3.1895, 5.6232], [20.2168, 1.6773, 8.0565], [11.4379, -5.5897, 3.1457], [12.8768, -8.0239, 4.1411], [13.8722, -6.5851, 1.7071], [5.5767, -4.1448, 0.7197], [6.5751, -0.7209, 3.1501], [8.0122, -3.151, 4.1459], [9.0077, -1.712, 1.713], [5.5913, 0.723, 0.7132], [16.307, -5.5894, 3.1523], [8.0158, 1.7115, 4.1502], [9.0106, 3.1485, 1.713], [15.3147, -9.0157, 5.5863], [16.3097, -5.5875, 8.0177], [17.7635, -8.0233, 9.0228], [18.7485, -6.5869, 6.5846], [15.3173, -4.1472, 0.7154], [16.3154, -0.7137, 3.1441], [17.7487, -3.1523, 4.1435], [18.7539, -1.6984, 1.7076], [10.4443, -4.1397, 0.7228], [11.4437, -0.7204, 3.1484], [12.8831, -3.1549, 4.1415], [13.8811, -1.7151, 1.7115], [10.4461, -4.1447, 5.5837], [11.4384, -0.7081, 8.0327], [12.875, -3.1466, 9.0174], [13.8742, -1.7133, 6.5788], [10.449, 0.7181, 0.7181], [11.4419, 4.1469, 3.1533], [12.8841, 1.7108, 4.1471], [13.8779, 3.1532, 1.7109], [10.4506, 0.7174, 5.5826], [21.1702, -5.5993, 8.0213], [12.8494, 1.7153, 9.0319], [13.8829, 3.1478, 6.5803], [10.4484, 5.5824, 0.7198], [21.1773, -0.6992, 3.1181], [12.8789, 6.5802, 4.1519], [4.1315, -1.7099, 1.708], [20.1817, -4.1542, 5.5862], [21.1749, -0.7231, 8.0188], [22.6121, -3.1556, 9.0101], [23.6079, -1.7186, 6.58], [15.3144, -4.1475, 5.5836], [16.3065, -0.718, 8.0141], [17.7451, -3.1555, 9.013], [18.744, -1.7168, 6.5754], [15.3133, 0.7198, 0.7173], [16.3113, 4.1517, 3.1477], [17.7522, 1.7081, 4.1313], [9.0321, -6.613, 1.7149], [15.3171, 0.7196, 5.5767], [16.311, 4.146, 8.0123], [17.7499, 1.713, 9.0078], [18.741, 3.1501, 6.5751], [15.3144, 5.5833, 5.5834], [26.0568, -0.7135, 8.0259], [17.7568, 6.5949, 9.0174], [9.0172, -1.7051, 6.5949], [20.1849, 0.7133, 5.591], [21.1733, 4.1502, 8.0157], [22.6103, 1.7129, 9.0105], [13.8724, -6.5787, 6.576]]}}, {"defect": "Al on Pd's site", "stoichiometric": {"effective formation energy, eV": {"r²SCAN": 1.57, "PBEsol": 1.59, "RPBE": 1.43}, "log10 of its share of the sites at 400 °C": {"r²SCAN": -10.9, "PBEsol": -11.1, "RPBE": -9.9}}, "0.2 at.% more Al": {"effective formation energy, eV": {"r²SCAN": 0.0, "PBEsol": 0.0, "RPBE": 0.0}, "log10 of its share of the sites at 400 °C": {"r²SCAN": -2.7, "PBEsol": -2.7, "RPBE": -2.7}}, "0.2 at.% more Pd": {"effective formation energy, eV": {"r²SCAN": 3.14, "PBEsol": 3.18, "RPBE": 2.87}, "log10 of its share of the sites at 400 °C": {"r²SCAN": -19.1, "PBEsol": -19.4, "RPBE": -17.1}}, "r²SCAN relaxation volume": 3.1, "in r²SCAN": {"parts": [{"part": "Al on Pd's site", "neighbours": {"Al": "1 at 2.65, 3 at 2.72, 3 at 2.79", "Pd": "3 at 2.87, 3 at 2.91"}, "Bader charge": 0.68, "Bader volume": 12.4}]}, "structure": {"elements, in order": "Al65Pd63", "positions": [[13.8468, -5.6152, 4.1158], [3.3239, 0.7679, 1.7443], [11.4756, -6.4081, 0.7678], [20.2296, 1.7447, 3.3229], [8.9647, -0.7616, 4.1007], [8.0588, -4.1259, 1.6702], [6.5498, -1.6838, 0.7539], [15.354, 6.5318, 3.1861], [8.9751, 4.1196, 4.0936], [8.0638, 0.7548, 1.677], [6.5552, 3.2004, 0.7522], [5.6504, 1.6895, 3.1965], [18.7136, -5.6185, 8.9697], [8.0568, 0.7518, 6.5319], [16.2699, -6.5412, 5.6161], [25.1014, 1.6806, 8.0554], [18.7003, -0.7483, 4.1123], [8.0556, 5.6395, 1.6805], [16.2628, -1.6741, 0.7519], [15.3471, -3.1922, 3.1898], [13.8244, -0.7559, 4.1197], [12.9276, -4.0807, 1.6894], [11.4081, -1.6672, 0.7548], [10.4834, -3.1761, 3.2004], [13.8433, -0.7616, 8.9829], [12.9209, -4.1149, 6.5389], [11.4114, -1.6755, 5.6396], [20.2136, 6.5317, 8.0572], [13.837, 4.1061, 4.1062], [12.9112, 0.7578, 1.6794], [11.4104, 3.18, 0.7578], [10.4889, 1.6793, 3.1803], [13.8436, 4.1067, 8.9671], [12.9129, 0.7454, 6.5567], [11.4055, 3.2043, 5.5981], [10.4938, 1.7124, 7.9271], [13.8374, 8.9671, 4.1124], [12.9354, 5.5979, 1.6745], [11.4431, 7.9254, 0.763], [10.4762, 6.5566, 3.1819], [23.5626, -0.7662, 8.9695], [12.917, 5.6231, 6.5316], [21.1323, -1.6721, 5.6048], [20.216, -3.1814, 8.0469], [18.7038, -0.7583, 8.9725], [17.7809, -4.1015, 6.5367], [16.2675, -1.6812, 5.6295], [15.3605, -3.1944, 8.0497], [18.698, 4.1126, 4.1065], [17.6573, 0.7627, 1.7122], [16.2874, 3.1824, 0.7457], [15.3291, 1.6747, 3.2044], [18.7005, 4.1005, 8.9647], [17.7781, 0.7539, 6.5495], [16.2625, 3.186, 5.6229], [15.3361, 1.6703, 8.0586], [18.6576, 8.9274, 8.9273], [17.7804, 5.6139, 6.538], [16.2689, 8.0494, 5.6137], [15.3448, 6.5381, 8.0493], [23.5818, 4.0935, 8.975], [22.6623, 0.7525, 6.5548], [21.1513, 3.1966, 5.6501], [20.2169, 1.677, 8.0636], [10.4596, -9.0037, 0.7286], [11.4482, -5.5647, 3.173], [12.9041, -8.0136, 4.1661], [13.8974, -6.5577, 1.7171], [5.5942, -4.155, 0.7136], [6.574, -0.7207, 3.1441], [8.012, -3.1614, 4.139], [9.0076, -1.7179, 1.7109], [5.6072, 0.7199, 0.7054], [16.3156, -5.5763, 3.1507], [8.0258, 1.7168, 4.1436], [9.0113, 3.1544, 1.71], [15.3195, -9.0134, 5.5833], [16.3221, -5.5938, 8.0186], [17.8274, -8.0497, 9.0411], [18.7283, -6.5604, 6.5574], [15.3146, -4.1423, 0.7175], [16.2878, -0.7336, 3.1708], [17.7496, -3.14, 4.1371], [18.7713, -1.6331, 1.681], [10.4368, -4.1243, 0.7198], [11.4409, -0.7199, 3.1545], [12.8818, -3.1464, 4.1548], [13.8746, -1.7053, 1.7168], [10.4485, -4.1476, 5.5887], [11.4115, -0.6902, 8.0989], [12.9017, -3.1742, 8.9973], [13.8678, -1.7121, 6.5912], [10.4486, 0.7175, 0.7174], [11.4423, 4.1529, 3.1452], [12.8763, 1.7112, 4.1528], [13.8838, 3.1453, 1.7113], [10.4555, 0.7061, 5.5668], [21.1727, -5.5752, 8.0057], [12.7835, 1.6983, 9.0853], [13.8661, 3.1395, 6.5886], [10.4371, 5.5661, 0.7245], [21.1605, -0.6452, 3.0504], [12.8704, 6.5887, 4.135], [4.156, -1.7255, 1.7103], [20.1757, -4.1367, 5.5756], [21.1729, -0.7234, 8.0128], [22.6063, -3.1568, 9.0102], [23.6011, -1.719, 6.5695], [15.317, -4.1452, 5.5858], [16.3065, -0.7241, 8.0185], [17.7497, -3.1554, 9.0069], [18.738, -1.7123, 6.5753], [15.2974, 0.7245, 0.7062], [16.3193, 4.1354, 3.1397], [17.7367, 1.7107, 4.1558], [9.0845, -6.6788, 1.6983], [15.3068, 0.7136, 5.5942], [16.3006, 4.1391, 8.0119], [17.7441, 1.7108, 9.0073], [18.7412, 3.1443, 6.574], [15.3104, 5.5795, 5.5794], [26.0283, -0.7142, 8.0045], [17.7355, 6.5663, 9.0167], [9.0167, -1.7265, 6.5665], [20.1818, 0.7055, 5.6064], [21.1789, 4.1436, 8.0256], [22.6166, 1.7099, 9.0111], [13.8857, -6.5802, 6.5843]]}}, {"defect": "Pd on Al's site", "stoichiometric": {"effective formation energy, eV": {"r²SCAN": 1.57, "PBEsol": 1.59, "RPBE": 1.44}, "log10 of its share of the sites at 400 °C": {"r²SCAN": -10.9, "PBEsol": -11.0, "RPBE": -9.9}}, "0.2 at.% more Al": {"effective formation energy, eV": {"r²SCAN": 3.14, "PBEsol": 3.18, "RPBE": 2.87}, "log10 of its share of the sites at 400 °C": {"r²SCAN": -19.1, "PBEsol": -19.4, "RPBE": -17.1}}, "0.2 at.% more Pd": {"effective formation energy, eV": {"r²SCAN": 0.0, "PBEsol": 0.0, "RPBE": 0.0}, "log10 of its share of the sites at 400 °C": {"r²SCAN": -2.7, "PBEsol": -2.7, "RPBE": -2.7}}, "r²SCAN relaxation volume": 3.2, "in r²SCAN": {"parts": [{"part": "Pd on Al's site", "neighbours": {"Pd": "1 at 2.70, 3 at 2.73, 3 at 2.75", "Al": "6 at 2.90"}, "Bader charge": -0.5, "Bader volume": 17.0}]}, "structure": {"elements, in order": "Al63Pd65", "positions": [[3.1822, 0.7386, 1.6506], [11.3816, -6.5488, 0.7387], [20.2005, 1.6505, 3.1822], [8.9541, -0.738, 4.1104], [8.0572, -4.1095, 1.6795], [6.5448, -1.6663, 0.7676], [15.3557, 6.5507, 3.1921], [8.9916, 4.1123, 4.1117], [8.043, 0.7747, 1.6808], [6.5531, 3.1838, 0.7457], [5.555, 1.7656, 3.2137], [18.7056, -5.6201, 8.9777], [8.0379, 0.7669, 6.5386], [16.1909, -6.4878, 5.5766], [25.1005, 1.6653, 8.0691], [18.7086, -0.7564, 4.111], [8.069, 5.6385, 1.6654], [16.2695, -1.6931, 0.7671], [15.3076, -3.271, 3.2431], [13.8426, -0.7395, 4.1125], [12.9446, -4.176, 1.7657], [11.4118, -1.688, 0.7748], [10.4766, -3.178, 3.1839], [13.8419, -0.7534, 8.9747], [12.9741, -4.1544, 6.46], [11.3963, -1.662, 5.6386], [20.2289, 6.5385, 8.0379], [13.8398, 4.1088, 4.1089], [12.9224, 0.746, 1.6831], [11.414, 3.1914, 0.7461], [10.477, 1.683, 3.1915], [13.8396, 4.1115, 8.9487], [12.9154, 0.7585, 6.534], [11.4, 3.1891, 5.6194], [10.4701, 1.6784, 8.0427], [13.8425, 8.9486, 4.1086], [12.9201, 5.6193, 1.6691], [11.4094, 8.0426, 0.7392], [10.4895, 6.5339, 3.1845], [23.5724, -0.7769, 8.9931], [12.9229, 5.6247, 6.5508], [21.1414, -1.6738, 5.6215], [20.2295, -3.1862, 8.0647], [18.7122, -0.7498, 8.9813], [17.8123, -4.0949, 6.5641], [16.295, -1.6496, 5.6361], [15.3671, -3.167, 8.0814], [18.6796, 4.1085, 4.1115], [17.7736, 0.7391, 1.6785], [16.2649, 3.1844, 0.7586], [15.3503, 1.669, 3.1893], [18.724, 4.1104, 8.9541], [17.7957, 0.7675, 6.5449], [16.2817, 3.192, 5.6248], [15.3525, 1.6794, 8.0572], [18.7018, 8.9707, 8.9708], [17.7909, 5.6231, 6.5407], [16.2716, 8.0599, 5.6232], [15.3541, 6.5406, 8.06], [23.5744, 4.1115, 8.9917], [22.6458, 0.7455, 6.5531], [21.2276, 3.2136, 5.555], [20.2367, 1.6808, 8.043], [10.4416, -9.0204, 0.7107], [11.3132, -5.6093, 3.1172], [12.8481, -8.1489, 4.1218], [13.8527, -6.6138, 1.5823], [5.589, -4.1421, 0.7285], [6.5582, -0.6847, 3.1579], [8.0146, -3.1453, 4.1458], [9.0039, -1.6986, 1.7231], [5.5855, 0.7243, 0.7196], [16.4023, -5.5718, 3.1083], [7.9943, 1.7314, 4.1509], [9.0303, 3.1521, 1.6993], [15.3055, -9.0066, 5.5857], [16.3211, -5.5866, 8.0308], [17.75, -8.0218, 9.0158], [18.721, -6.5759, 6.5702], [15.3166, -4.1565, 0.7245], [16.3011, -0.7409, 3.1552], [17.7618, -3.1409, 4.1445], [18.7468, -1.712, 1.7093], [10.4505, -4.1455, 0.7243], [11.4303, -0.7008, 3.1522], [12.8393, -3.0598, 4.1592], [13.8818, -1.7366, 1.7316], [10.4554, -4.1453, 5.5745], [11.4402, -0.7153, 8.0191], [12.8861, -3.1609, 8.9901], [13.8754, -1.7002, 6.5902], [10.4499, 0.7188, 0.7189], [11.4461, 4.1444, 3.1473], [12.8782, 1.7151, 4.1445], [13.8754, 3.1472, 1.7153], [10.4383, 0.7261, 5.5836], [21.1705, -5.5867, 8.0103], [12.865, 1.7029, 8.985], [13.8782, 3.1521, 6.57], [10.4572, 5.5835, 0.7073], [21.1649, -0.7461, 3.134], [12.8831, 6.5699, 4.1473], [4.1443, -1.7208, 1.7086], [20.1904, -4.142, 5.589], [21.185, -0.7271, 8.0324], [22.6198, -3.1728, 9.0463], [23.6077, -1.7164, 6.5857], [15.4113, -4.0506, 5.6804], [16.3218, -0.7028, 8.0296], [17.7605, -3.1402, 9.0282], [18.7591, -1.7014, 6.5909], [15.3145, 0.7072, 0.7263], [16.3009, 4.1472, 3.1522], [17.7412, 1.7085, 4.1444], [8.9849, -6.597, 1.703], [15.3199, 0.7284, 5.589], [16.3166, 4.1457, 8.0147], [17.7634, 1.723, 9.0039], [18.7773, 3.1579, 6.5582], [15.3178, 5.5868, 5.5869], [26.0402, -0.7254, 8.0225], [17.7534, 6.5782, 9.0056], [9.0056, -1.7086, 6.5783], [20.1863, 0.7195, 5.5855], [21.1935, 4.1508, 7.9944], [22.6141, 1.6992, 9.0303], [13.8902, -6.6228, 6.6713], [13.8502, -5.6119, 4.1193]]}}, {"defect": "Al interstitial", "stoichiometric": {"effective formation energy, eV": {"r²SCAN": 3.75, "PBEsol": 3.84, "RPBE": 3.41}, "log10 of its share of the sites at 400 °C": {"r²SCAN": -24.4, "PBEsol": -25.1, "RPBE": -22.0}}, "0.2 at.% more Al": {"effective formation energy, eV": {"r²SCAN": 2.96, "PBEsol": 3.04, "RPBE": 2.7}, "log10 of its share of the sites at 400 °C": {"r²SCAN": -20.3, "PBEsol": -20.9, "RPBE": -18.3}}, "0.2 at.% more Pd": {"effective formation energy, eV": {"r²SCAN": 4.53, "PBEsol": 4.63, "RPBE": 4.13}, "log10 of its share of the sites at 400 °C": {"r²SCAN": -28.5, "PBEsol": -29.3, "RPBE": -25.5}}, "r²SCAN relaxation volume": 21.7, "in r²SCAN": {"parts": [{"part": "Al interstitial", "neighbours": {"Al": "3 at 2.37", "Pd": "1 at 2.39, 3 at 2.48, 3 at 2.83"}}], "other atoms far off any site, with that distance": [["Al", 0.64], ["Al", 0.64], ["Al", 0.64]]}}, {"defect": "Al on Pd's site and Pd interstitial, which the Al interstitial can turn into", "stoichiometric": {"effective formation energy, eV": {"r²SCAN": 3.74, "PBEsol": 3.84, "RPBE": 3.41}, "log10 of its share of the sites at 400 °C": {"r²SCAN": -25.0, "PBEsol": -25.7, "RPBE": -22.4}}, "0.2 at.% more Al": {"effective formation energy, eV": {"r²SCAN": 2.96, "PBEsol": 3.05, "RPBE": 2.69}, "log10 of its share of the sites at 400 °C": {"r²SCAN": -20.9, "PBEsol": -21.5, "RPBE": -18.8}}, "0.2 at.% more Pd": {"effective formation energy, eV": {"r²SCAN": 4.53, "PBEsol": 4.64, "RPBE": 4.13}, "log10 of its share of the sites at 400 °C": {"r²SCAN": -29.0, "PBEsol": -29.8, "RPBE": -26.0}}, "r²SCAN relaxation volume": 24.1, "in r²SCAN": {"parts": [{"part": "Al on Pd's site", "neighbours": {"Pd": "1 at 2.29, 3 at 2.79, 3 at 3.03", "Al": "1 at 2.53, 3 at 2.68"}}, {"part": "Pd interstitial", "neighbours": {"Al": "3 at 2.27, 1 at 2.29", "Pd": "3 at 2.69"}}], "the parts' distances from each other, from an antisite's lattice site": [2.1]}, "structure": {"elements, in order": "Al65Pd64", "positions": [[13.8295, -5.6324, 4.0985], [3.6763, 0.4932, 1.7865], [11.5176, -6.0544, 0.493], [19.955, 1.7868, 3.6763], [8.9503, -0.7408, 4.1051], [8.037, -4.1163, 1.6749], [6.573, -1.7091, 0.7482], [15.367, 6.5061, 3.1986], [8.9725, 4.128, 4.0868], [8.092, 0.7701, 1.6907], [6.6046, 3.2254, 0.7399], [5.6767, 1.7331, 3.2199], [18.7012, -5.6093, 8.971], [8.0611, 0.7547, 6.5376], [16.2722, -6.5371, 5.6184], [25.1124, 1.6819, 8.0646], [18.702, -0.7607, 4.1215], [8.0646, 5.6504, 1.6818], [16.2685, -1.6698, 0.7546], [15.3494, -3.1897, 3.1938], [13.8179, -0.7585, 4.1279], [12.951, -4.0541, 1.733], [11.4217, -1.6389, 0.7701], [10.471, -3.1262, 3.2254], [13.8526, -0.7599, 8.9702], [12.9248, -4.1125, 6.5413], [11.4128, -1.6663, 5.6505], [20.2166, 6.5376, 8.0612], [13.8299, 4.0989, 4.0988], [12.9089, 0.7562, 1.6828], [11.4138, 3.1778, 0.7562], [10.4871, 1.6829, 3.1779], [13.8971, 4.1174, 8.9142], [12.9039, 0.7464, 6.5717], [11.3871, 3.1966, 5.5501], [10.5187, 1.7314, 7.9123], [13.8483, 8.9144, 4.1661], [12.9275, 5.5502, 1.6561], [11.4621, 7.9121, 0.7877], [10.4774, 6.5717, 3.1729], [23.567, -0.7806, 8.99], [12.9297, 5.6362, 6.5059], [21.1369, -1.6939, 5.6145], [20.2102, -3.1579, 8.0217], [18.7066, -0.7553, 8.9756], [17.7755, -4.1056, 6.5295], [16.2605, -1.6864, 5.6253], [15.3563, -3.2014, 8.0445], [18.6452, 4.1662, 4.1174], [17.6432, 0.7876, 1.7312], [16.3026, 3.173, 0.7463], [15.2812, 1.6562, 3.1965], [18.721, 4.105, 8.9502], [17.7527, 0.7483, 6.573], [16.2369, 3.1987, 5.6361], [15.3455, 1.675, 8.037], [18.6117, 8.8809, 8.8808], [17.7838, 5.6174, 6.537], [16.268, 8.0529, 5.6173], [15.3483, 6.5371, 8.0528], [23.5899, 4.0869, 8.9724], [22.6872, 0.7401, 6.6046], [21.1949, 3.22, 5.6767], [20.232, 1.6907, 8.092], [10.3399, -9.1221, 0.6089], [11.3982, -5.4618, 3.2271], [12.9579, -8.0636, 4.2689], [13.9999, -6.5039, 1.6673], [5.6024, -4.1769, 0.7014], [6.5526, -0.71, 3.1324], [8.001, -3.1405, 4.1409], [8.9904, -1.6862, 1.7251], [5.7375, 0.7222, 0.6469], [16.3254, -5.5616, 3.1544], [8.0348, 1.726, 4.1481], [9.0225, 3.1652, 1.7065], [15.3377, -9.019, 5.5993], [16.3226, -5.5978, 8.0171], [17.8451, -8.0572, 9.0421], [18.7245, -6.5554, 6.5513], [15.3302, -4.1241, 0.7118], [16.2822, -0.7374, 3.1755], [17.7481, -3.1393, 4.1331], [18.773, -1.6168, 1.6736], [10.3778, -3.9933, 0.7222], [11.4376, -0.7083, 3.1653], [12.8854, -3.1365, 4.1694], [13.8791, -1.6961, 1.7259], [10.4428, -4.1316, 5.6068], [11.4046, -0.6889, 8.1143], [12.9066, -3.1797, 8.9935], [13.8641, -1.7138, 6.5916], [10.454, 0.7231, 0.7231], [11.4332, 4.1528, 3.1371], [12.868, 1.7022, 4.1528], [13.8837, 3.1371, 1.7022], [10.4533, 0.7095, 5.5653], [21.1575, -5.5337, 7.8805], [12.8481, 1.7132, 9.0409], [13.8607, 3.1423, 6.5646], [10.4404, 5.5651, 0.7224], [21.1751, -0.6901, 3.1168], [12.8732, 6.5648, 4.1297], [4.1971, -1.8503, 1.6955], [20.1634, -4.1285, 5.5539], [21.187, -0.7405, 8.0447], [22.5943, -3.1783, 9.0209], [23.6029, -1.7299, 6.5903], [15.3131, -4.1488, 5.5821], [16.3096, -0.7422, 8.0143], [17.7454, -3.1523, 8.9886], [18.7196, -1.7165, 6.5785], [15.2962, 0.7224, 0.7094], [16.2957, 4.1298, 3.1422], [17.6116, 1.6956, 4.1971], [9.0407, -6.6139, 1.7131], [15.2849, 0.7015, 5.6024], [16.3213, 4.1411, 8.001], [17.7756, 1.7251, 8.9903], [18.7518, 3.1324, 6.5526], [15.3128, 5.5819, 5.5818], [26.0106, -0.7163, 7.9999], [17.7309, 6.5487, 9.0146], [9.0147, -1.731, 6.5487], [20.184, 0.647, 5.7375], [21.1878, 4.1481, 8.0349], [22.6272, 1.7066, 9.0225], [13.9003, -6.5765, 6.5943], [11.6623, -7.7993, 1.9314]]}}, {"defect": "Pd interstitial", "stoichiometric": {"effective formation energy, eV": {"r²SCAN": 3.42, "PBEsol": 3.49, "RPBE": 3.1}, "log10 of its share of the sites at 400 °C": {"r²SCAN": -22.5, "PBEsol": -23.1, "RPBE": -20.2}}, "0.2 at.% more Al": {"effective formation energy, eV": {"r²SCAN": 4.2, "PBEsol": 4.28, "RPBE": 3.82}, "log10 of its share of the sites at 400 °C": {"r²SCAN": -26.6, "PBEsol": -27.2, "RPBE": -23.8}}, "0.2 at.% more Pd": {"effective formation energy, eV": {"r²SCAN": 2.63, "PBEsol": 2.69, "RPBE": 2.38}, "log10 of its share of the sites at 400 °C": {"r²SCAN": -18.4, "PBEsol": -18.9, "RPBE": -16.6}}, "r²SCAN relaxation volume": 24.2, "in r²SCAN": {"parts": [{"part": "Pd interstitial", "neighbours": {"Al": "3 at 2.24", "Pd": "1 at 2.56, 3 at 2.61"}, "Bader charge": -1.66, "Bader volume": 19.0}]}, "structure": {"elements, in order": "Al64Pd65", "positions": [[13.8212, -5.6408, 4.0902], [3.5804, 0.4524, 1.6697], [11.4007, -6.1502, 0.4521], [19.9141, 1.6699, 3.581], [8.9593, -0.7376, 4.115], [8.0443, -4.1127, 1.6789], [6.5676, -1.7094, 0.748], [15.3717, 6.5077, 3.1995], [8.9743, 4.1131, 4.1031], [8.0902, 0.7721, 1.693], [6.6254, 3.2227, 0.7383], [5.6442, 1.705, 3.2078], [18.6755, -5.6044, 8.9632], [8.0551, 0.7542, 6.5424], [16.2687, -6.5453, 5.6232], [25.0862, 1.6749, 8.061], [18.6941, -0.7863, 4.1266], [8.0609, 5.6242, 1.6749], [16.2733, -1.6758, 0.7542], [15.3542, -3.1932, 3.1856], [13.8341, -0.7566, 4.113], [12.9388, -4.0866, 1.7051], [11.424, -1.6407, 0.7721], [10.4692, -3.1055, 3.2227], [13.8576, -0.7678, 8.9445], [12.9167, -4.1078, 6.5377], [11.4059, -1.67, 5.6241], [20.2161, 6.5424, 8.0553], [13.8315, 4.1006, 4.1005], [12.9217, 0.7558, 1.6828], [11.4138, 3.1908, 0.7557], [10.4866, 1.6829, 3.1908], [13.871, 4.1212, 8.9257], [12.9078, 0.7657, 6.5664], [11.3844, 3.182, 5.5671], [10.4899, 1.6767, 8.0466], [13.8522, 8.9258, 4.14], [12.9129, 5.5672, 1.6534], [11.4078, 8.0465, 0.759], [10.4966, 6.5665, 3.1769], [23.5769, -0.7716, 8.9934], [12.9304, 5.6408, 6.5076], [21.1408, -1.6867, 5.6182], [20.2098, -3.1633, 8.0215], [18.7076, -0.7543, 8.9767], [17.7787, -4.1171, 6.5322], [16.2631, -1.6832, 5.6138], [15.3448, -3.1988, 8.0477], [18.6567, 4.1402, 4.1213], [17.7776, 0.759, 1.6767], [16.2976, 3.1768, 0.7657], [15.2981, 1.6535, 3.182], [18.7243, 4.1149, 8.9593], [17.7524, 0.748, 6.5676], [16.2385, 3.1995, 5.6408], [15.3491, 1.6789, 8.0442], [18.6506, 8.9196, 8.9197], [17.7803, 5.6184, 6.5402], [16.2712, 8.0494, 5.6184], [15.3493, 6.5402, 8.0494], [23.5751, 4.1032, 8.9743], [22.6846, 0.7383, 6.6255], [21.167, 3.208, 5.6444], [20.234, 1.6931, 8.0903], [10.2942, -9.1681, 0.5631], [11.3828, -5.4047, 3.2485], [12.9792, -8.0792, 4.3263], [14.057, -6.4827, 1.6518], [5.5993, -4.1765, 0.706], [6.5647, -0.7159, 3.1365], [8.0068, -3.1427, 4.1457], [8.9917, -1.6826, 1.7234], [5.7307, 0.7154, 0.6592], [16.3294, -5.5711, 3.1634], [8.0248, 1.719, 4.15], [9.0313, 3.1631, 1.7102], [15.3413, -9.0324, 5.6069], [16.3014, -5.5852, 8.0096], [17.7295, -8.0048, 8.994], [18.7363, -6.5764, 6.5704], [15.3378, -4.1206, 0.6985], [16.3013, -0.7255, 3.1545], [17.7406, -3.1605, 4.1457], [18.725, -1.7326, 1.7263], [10.3902, -4.0001, 0.7154], [11.4412, -0.6996, 3.1631], [12.8944, -3.1324, 4.16], [13.8809, -1.7061, 1.719], [10.4294, -4.124, 5.6104], [11.4573, -0.737, 7.9984], [12.8855, -3.1606, 9.0054], [13.8767, -1.7213, 6.5704], [10.456, 0.7251, 0.7251], [11.4369, 4.151, 3.1441], [12.875, 1.706, 4.151], [13.882, 3.1441, 1.7059], [10.4465, 0.7224, 5.5875], [21.1588, -5.5357, 7.8755], [12.8859, 1.7064, 9.0488], [13.8635, 3.151, 6.5692], [10.4533, 5.5875, 0.7156], [21.1683, -0.6821, 3.155], [12.882, 6.5693, 4.1325], [4.1953, -1.8553, 1.697], [20.1679, -4.1317, 5.5545], [21.1853, -0.7392, 8.0484], [22.5984, -3.1663, 9.015], [23.6076, -1.724, 6.5882], [15.3097, -4.1523, 5.5787], [16.3122, -0.7405, 8.0114], [17.7424, -3.1497, 8.9904], [18.7214, -1.7195, 6.5813], [15.3185, 0.7156, 0.7224], [16.3002, 4.1326, 3.151], [17.6065, 1.697, 4.1953], [9.049, -6.576, 1.7064], [15.2854, 0.7061, 5.5992], [16.3191, 4.1457, 8.0068], [17.7792, 1.7234, 8.9917], [18.7459, 3.1365, 6.5646], [15.3131, 5.5822, 5.5822], [26.0214, -0.7279, 8.0052], [17.7361, 6.5594, 9.0031], [9.003, -1.7258, 6.5595], [20.1773, 0.6592, 5.7309], [21.181, 4.15, 8.0249], [22.6251, 1.7103, 9.0314], [13.891, -6.5675, 6.5985], [2.0403, 2.0407, 2.0406]]}}], "run_times": ["r²SCAN relaxation of the crystal, and its stresses in each functional, in our DFT code (8 atoms): 43 s on 16 vCPUs (AMD EPYC).", "r²SCAN relaxation in our DFT code (128 atoms): 6 s on one H200.", "r²SCAN single point, with a search for lower electronic states, in our DFT code (128 atoms): 18 s on one H200.", "PBEsol single point, with a search for lower electronic states, in our DFT code (128 atoms): 12 s on one H200.", "RPBE single point, with a search for lower electronic states, in our DFT code (128 atoms): 12 s on one H200.", "r²SCAN vibrations in our DFT code, 2 runs (128 atoms): 12 to 14 s each on one H200.", "search for forms on a learned potential, 6 runs (127 to 129 atoms): 32 to 174 s each on 16 vCPUs (Intel Xeon).", "r²SCAN single points on proposed structures in our DFT code, 6 runs (127 to 129 atoms): 48 to 189 s each on 16 vCPUs (AMD EPYC, Intel Xeon).", "r²SCAN relaxation in our DFT code, 10 runs (127 to 129 atoms): 49 to 476 s each on 16 vCPUs (AMD EPYC, Intel Xeon).", "r²SCAN single point, with a search for lower electronic states, in our DFT code, 7 runs (127 to 129 atoms): 258 to 1,444 s each on 16 vCPUs (AMD EPYC, Intel Xeon).", "PBEsol single point, with a search for lower electronic states, in our DFT code, 7 runs (127 to 129 atoms): 125 to 1,325 s each on 16 vCPUs (AMD EPYC, Intel Xeon).", "RPBE single point, with a search for lower electronic states, in our DFT code, 7 runs (127 to 129 atoms): 143 to 898 s each on 16 vCPUs (AMD EPYC, Intel Xeon).", "r²SCAN vibrations, for some of the atoms, in our DFT code, 16 runs (127 to 129 atoms): 2,108 to 9,937 s each on 16 vCPUs (AMD EPYC, Intel Xeon).", "r²SCAN vibrations, for some of the atoms, in our DFT code, 4 runs (129 atoms): 93 to 110 s each on one H100."]}